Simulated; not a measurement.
{"title": "Diffusion of Sb through CoSi₂, as an interstitial", "series": ["Guests in CoSi₂, between the sites", "Sb in silicides, between the sites"], "method": "Plane-wave PAW DFT in our DFT code, in a neutral periodic cell of the ideal crystal, of fixed size, at 0 K, with no zero-point energy or spin–orbit coupling. The learned potential PET-OMat-S 1.0 proposed starting structures, and gives none of the values. r²SCAN relaxed them with quicker settings: a 2×2×2 k-mesh, a smearing of 0.2 eV, coarser grids, larger cores for a host's late metals, and plane waves that fade out around 390 eV. r²SCAN's energies are single points at those structures, on a 5×5×5 mesh (interpolated from a coarser one) with that cutoff at 510 eV and a search for lower electronic and magnetic states, and are extrapolated from a smearing of 0.1 eV to none. PBEsol, RPBE and optB86b-vdW gave single points on the coarse mesh, with spin only where r²SCAN has moments and with those structures stretched to each one's own lattice, and take r²SCAN's correction for the mesh.", "search": "The potential found 32 forms and tried 100 paths between them. r²SCAN then made 26 relaxations, screened the saddles that could matter by single points, and made 11 climbing-image elastic bands, from bent starts. No saddle's vibrations were calculated. The search lets the guest push out a host atom that stays near, but adds no other defect to the ideal crystal. This is diffusion through the perfect lattice, while in a real film grain boundaries are often much faster.", "definitions": "The migration barrier is the highest saddle of the lowest path found on which the guest can travel without end, over the defect's lowest form. The highest saddle over the guest's own element is the solution energy plus the barrier. The guest comes from rhombohedral Sb. A relaxation volume is by how much the defect would swell a free crystal, and directions are on the conventional cell's three axes.", "known_errors": "Interstitials' barriers in compounds haven't been checked against measurements. In tests, a final mesh 1.6 times as dense moved 9 barriers by 0.01 eV on average (0.4% of their size, and 0.03 eV at most), and 21 vacancies' formation energies by 0.03 eV on average (1.4% of their size, and 0.13 eV at most). Cells of twice the size moved 14 barriers by 0.09 eV on average (3.0% of their size, and 0.39 eV at most), and 12 vacancies' formation energies by 0.07 eV on average (2.3% of their size, and 0.29 eV at most). VASP in our DFT code's place moved 7 barriers by 0.01 eV on average (0.3% of their size, and 0.02 eV at most), and 4 vacancies' formation energies by 0.01 eV on average (0.3% of their size, and 0.02 eV at most). The search can miss a lower path or form. Of 53 routes that a test searched again, twice as hard and with other potentials, 4 ended with a saddle or a resting form over 0.1 eV lower, and 2 with one that much higher, by up to 23% of the barrier. ", "doubts": ["Some of these results are doubtful; see the notes after them."], "host": {"name": "CoSi₂", "structure": "fluorite", "space_group": "Fm-3m (225)", "r²SCAN lattice constants, Å": [5.316, 5.316, 5.316], "r²SCAN bulk modulus, GPa": 197, "supercell": "192 sites, at least 15.04 Å from their images", "formation energy, eV per atom": {"r²SCAN": -0.41, "PBEsol": -0.58, "RPBE": -0.41, "optB86b-vdW": -0.45}, "r²SCAN mean Bader charges, e": {"Co": -1.16, "Si": 0.58}, "r²SCAN chemical potentials, in eV from the pure elements'": {"Co-rich": {"Co": 0.0, "Si": -0.62}, "Si-rich": {"Co": -1.23, "Si": 0.0}}}, "values": {"migration barrier, eV": {"r²SCAN": 2.38, "PBEsol": 2.21, "RPBE": 2.1, "optB86b-vdW": 2.11}, "solution energy, eV": {"r²SCAN": 3.81, "PBEsol": 3.52, "RPBE": 3.56, "optB86b-vdW": 3.72}, "highest saddle over the guest's own element, eV": {"r²SCAN": 6.19, "PBEsol": 5.73, "RPBE": 5.66, "optB86b-vdW": 5.83}, "directions": "That barrier is for travel in all three dimensions.", "agreement": "r²SCAN, PBEsol, RPBE and optB86b-vdW put the migration barrier from 2.10 to 2.38 eV, a spread of 12% of r²SCAN's value."}, "rates": {"about": "Each is log₁₀ of a rate in s⁻¹, as ν exp(−E/kT) with that functional's energy. ν is 5.9 THz, the frequency in a sine-shaped well of the limiting hop's r²SCAN height, length and mass. That leaves out the entropy and the number of equivalent hops, which can add two or more decades, and an error of 0.1 eV is 0.75 decades at 400 °C.", "one interstitial's passages over the highest saddle": {"100 °C": {"r²SCAN": -19.4, "PBEsol": -17.0, "RPBE": -15.6, "optB86b-vdW": -15.8}, "400 °C": {"r²SCAN": -5.1, "PBEsol": -3.7, "RPBE": -3.0, "optB86b-vdW": -3.0}, "800 °C": {"r²SCAN": 1.6, "PBEsol": 2.4, "RPBE": 2.9, "optB86b-vdW": 2.8}}}, "the lowest form, in r²SCAN": {"form": "The guest is on a site of Co, 0.13 Å from its centre. An atom of Co (2.5 Å from the guest) lies off the sites, 2.38 Å from an atom of Si.", "guest's nearest atoms' distances, Å": {"Co": [2.5], "Si": [2.59, 2.59, 2.59, 2.6, 2.76, 2.76, 2.76, 2.76]}, "guest's Bader charge, e": -0.47, "guest's Bader volume, Å³": 21.5, "guest's moment, μB": 0.0, "relaxation volume, Å³": 24.2, "atoms around the guest (x y z from it, Å)": "Co 0.00 0.00 2.50; Si 1.54 1.54 -1.40; Si 1.54 -1.54 -1.40; Si -1.54 1.54 -1.40; Si -1.55 -1.55 -1.41; Si 1.57 -1.57 1.64; Si -1.57 -1.57 1.63; Si -1.57 1.57 1.64; Si 1.57 1.57 1.64"}, "the highest saddle, in r²SCAN": {"on a hop in which": "an atom of Si moves 2.26 Å and an atom of Si moves 2.26 Å", "guest's nearest atoms' distances, Å": {"Co": [2.38, 2.41, 2.41, 2.45], "Si": [2.75, 2.75, 2.76, 2.76, 2.8, 2.85, 3.0]}, "guest's moment, μB": 0.0, "relaxation volume, Å³": 26.9, "atoms around the guest (x y z from it, Å)": "Co -1.36 -1.36 -1.41; Co -1.40 1.39 1.38; Co 1.40 -1.40 1.38; Co 1.50 1.42 -1.32; Si 0.02 -2.75 -0.02; Si -2.75 0.00 -0.01; Si 0.05 0.03 -2.76; Si 0.02 0.01 2.76; Si 2.79 -0.18 0.02; Si -0.19 2.84 0.03; Si 1.91 2.18 0.78"}, "path": {"about": "Energies here are r²SCAN's with the quicker settings, over form A, which is the lowest with the final ones. These hops can be repeated without end, and each round advances the guest by 1.88 Å along [1 1 0] on average.", "forms": {"A": {"energy, eV": 0.0, "form": "The guest is on a site of Co, 0.13 Å from its centre. An atom of Co (2.5 Å from the guest) lies off the sites, 2.38 Å from an atom of Si."}, "B": {"energy, eV": 1.09, "form": "The guest lies off the sites, 0.72 Å from the nearest. Empty or shared sites: Si (0.7 Å from the guest), Co (1.6 Å from the guest). An atom of Si (2.9 Å from the guest) lies off the sites, 2.43 Å from an atom of Si. An atom of Co (3.7 Å from the guest) lies off the sites, 2.31 Å from an atom of Si."}, "C": {"energy, eV": 1.0, "form": "The guest is on a site of Si, 0.17 Å from its centre. An atom of Si (2.8 Å from the guest) lies off the sites, 2.3 Å from an atom of Si."}, "D": {"energy, eV": 0.37, "form": "The guest is on a site of Si, 0.06 Å from its centre. An atom of Si (4.4 Å from the guest) lies off the sites, 2.38 Å from an atom of Co."}}, "hops": [{"from": "A", "to": "B", "in which": "an atom of Si moves 1.8 Å and the guest moves 1.51 Å", "top, eV": 1.43}, {"from": "B", "to": "C", "in which": "an atom of Co moves 2.41 Å", "top, eV": 2.09}, {"from": "C", "to": "D", "in which": "an atom of Si moves 2.26 Å and an atom of Si moves 2.26 Å", "top, eV": 2.47}, {"from": "D", "to": "C", "in which": "an atom of Si moves 2.26 Å and an atom of Si moves 2.26 Å", "top, eV": 2.47}, {"from": "C", "to": "B", "in which": "an atom of Co moves 2.41 Å", "top, eV": 2.09}, {"from": "B", "to": "A", "in which": "an atom of Si moves 1.8 Å and the guest moves 1.51 Å", "top, eV": 1.43}]}, "notes_on_the_results": {"doubts": ["With the quicker settings r²SCAN also found a structure 0.62 eV under the lowest interstitial, in which the defect has come apart or disordered the host. It isn't counted."]}, "run_times": ["r²SCAN relaxation of the perfect supercell, in our DFT code (192 atoms): 121 s on 16 vCPUs (AMD EPYC).", "r²SCAN single points at the full cutoff, on the fine mesh with a search for lower electronic states, and on the coarse mesh, in our DFT code (192 atoms): 898 s on 32 vCPUs (AMD EPYC).", "single points in PBEsol, RPBE, optB86b-vdW, in our DFT code (192 atoms): 211 s on 8 vCPUs (AMD EPYC).", "relaxations of a reference crystal or molecule in each functional, in our DFT code, 8 runs (2 to 8 atoms): 6 to 54 s each on 8 vCPUs (AMD EPYC).", "a search for forms and paths with the learned potential PET-OMat-S 1.0, which only proposes structures, 2 runs (193 atoms): 1,725 to 3,102 s each on 8 vCPUs (Intel Xeon).", "a stretch of the search for the lowest path, which is many r²SCAN relaxations and elastic bands, in our DFT code (193 atoms): 420 s on one H100.", "r²SCAN single points at the full cutoff, on the fine mesh with a search for lower electronic states, and on the coarse mesh, in our DFT code, 4 runs (193 atoms): 72 to 118 s each on one H100.", "single points in PBEsol, RPBE, optB86b-vdW, in our DFT code (193 atoms): 71 s on one H100."]}